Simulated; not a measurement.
{"material": "amorphous Si₅₇Al₄₃ oxide", "family": "silicate, aluminate and oxynitride glasses", "design": {"Al": 43, "Mg": 0, "Sr": 0, "La": 0, "Y": 0, "Sc": 0, "Ta": 0, "Ti": 0, "nitrogen": 0}, "nominal_atomic_percent": {"Si": 20.47, "Al": 15.44, "O": 64.09}, "method": "One small cell of this glass, which a learned potential quenched from the melt. r²SCAN in the DFT code relaxed the atoms without spin, in a cell whose volume the potential had set, and HSE06 was run on the result. A gap lies between a cell's highest filled and lowest empty levels at Γ, so tail and defect states count. The formation energy is from the elements' crystals and O₂ and N₂ molecules, with no correction. The quench is many orders of magnitude faster than any real melt's, and the glass has no hydrogen or pores, so a deposited film may be denser or lighter. This composition may crystallise or unmix when it is really melted.", "check_against_measurements": "None of these values has been checked against measurements.", "atoms_in_the_cell": {"Al": 12, "O": 50, "Si": 16}, "shows_crystalline_order": false, "formation_energy_ev_per_atom": -2.972, "r2scan_gap_ev": 4.616, "hse06_gap_ev": 5.728, "relaxation": {"converged": true, "steps": 5, "energy_change_ev": -0.082, "largest_force_left_ev_per_angstrom": 0.023}, "structure_from_the_learned_potential": {"cubic_cell_side_angstrom": 10.276, "positions_angstrom": {"Al": [[1.738, 6.362, 3.422], [4.276, 9.871, 9.174], [1.689, 6.05, 6.7], [8.21, 8.971, 7.369], [6.716, 2.196, 5.333], [3.759, 1.73, 3.762], [8.369, 4.054, 10.048], [0.948, 9.727, 9.837], [9.753, 4.446, 7.264], [0.703, 8.767, 5.256], [2.848, 7.932, 0.979], [5.145, 9.963, 5.76]], "O": [[7.109, 3.714, 4.6], [9.175, 4.895, 5.7], [7.684, 7.473, 7.992], [3.341, 6.341, 7.107], [3.06, 7.485, 2.784], [9.691, 3.293, 0.583], [7.502, 6.411, 4.371], [8.81, 0.133, 8.136], [0.467, 5.96, 8.083], [2.066, 3.088, 0.753], [7.818, 2.249, 9.361], [4.131, 10.026, 7.241], [6.847, 9.473, 6.167], [0.164, 1.131, 9.84], [1.418, 4.288, 6.487], [8.009, 1.083, 4.831], [4.092, 2.875, 2.523], [1.554, 9.711, 6.444], [8.077, 7.11, 1.875], [5.905, 5.939, 9.332], [2.521, 1.924, 7.248], [1.333, 7.013, 5.179], [2.317, 4.875, 2.745], [4.434, 8.749, 4.788], [3.024, 0.338, 3.013], [8.968, 4.856, 2.939], [4.19, 4.769, 0.777], [5.185, 1.242, 4.837], [6.008, 5.731, 6.787], [4.103, 8.658, 0.064], [4.317, 6.127, 4.705], [0.651, 1.295, 2.071], [9.642, 5.875, 0.281], [1.631, 9.354, 1.174], [0.068, 8.316, 9.306], [6.512, 2.069, 7.079], [8.18, 4.891, 8.378], [9.233, 8.991, 5.797], [5.568, 0.738, 9.246], [2.516, 2.435, 4.761], [9.819, 2.782, 7.856], [6.969, 4.355, 0.736], [0.719, 9.482, 3.704], [5.411, 3.351, 9.176], [5.646, 7.461, 2.818], [2.414, 10.217, 8.922], [7.624, 8.98, 3.635], [1.878, 6.782, 0.065], [0.342, 6.854, 2.566], [4.029, 3.979, 6.262]], "Si": [[9.359, 6.109, 1.944], [2.55, 0.315, 7.301], [0.633, 2.325, 0.826], [8.186, 4.897, 4.425], [6.957, 6.045, 8.093], [2.596, 3.169, 6.166], [3.156, 3.917, 1.751], [9.21, 1.568, 8.687], [4.478, 5.563, 6.253], [8.003, 9.787, 4.955], [0.463, 6.747, 9.589], [7.216, 7.466, 3.174], [5.576, 4.607, 10.23], [1.528, 0.002, 2.59], [6.251, 2.065, 8.657], [4.388, 7.498, 3.816]]}}, "structure_relaxed_by_dft": {"cubic_cell_side_angstrom": 10.276, "positions_angstrom": {"Al": [[1.753, 6.357, 3.431], [4.273, 9.872, 9.186], [1.711, 6.038, 6.713], [8.201, 8.954, 7.375], [6.738, 2.189, 5.303], [3.775, 1.725, 3.741], [8.292, 3.984, 10.065], [0.939, 9.737, 9.84], [9.743, 4.438, 7.268], [0.702, 8.766, 5.257], [2.867, 7.949, 0.989], [5.149, 9.962, 5.76]], "O": [[7.122, 3.712, 4.577], [9.167, 4.918, 5.714], [7.671, 7.453, 7.986], [3.358, 6.337, 7.116], [3.08, 7.48, 2.792], [9.671, 3.309, 0.584], [7.493, 6.405, 4.359], [8.801, 0.13, 8.123], [0.478, 5.966, 8.093], [2.037, 3.086, 0.777], [7.804, 2.235, 9.357], [4.121, 10.023, 7.238], [6.851, 9.479, 6.184], [0.153, 1.14, 9.842], [1.424, 4.284, 6.467], [8.044, 1.073, 4.83], [4.104, 2.864, 2.497], [1.552, 9.716, 6.447], [8.103, 7.134, 1.877], [5.881, 5.947, 9.34], [2.523, 1.928, 7.242], [1.337, 7.014, 5.199], [2.317, 4.862, 2.764], [4.451, 8.738, 4.791], [3.008, 0.346, 2.999], [9.01, 4.897, 2.954], [4.154, 4.773, 0.761], [5.197, 1.23, 4.822], [6.013, 5.706, 6.792], [4.128, 8.669, 0.085], [4.328, 6.117, 4.706], [0.621, 1.305, 2.083], [9.68, 5.917, 0.303], [1.617, 9.361, 1.173], [0.084, 8.322, 9.284], [6.516, 2.08, 7.056], [8.166, 4.869, 8.408], [9.222, 8.969, 5.804], [5.57, 0.729, 9.22], [2.53, 2.424, 4.746], [9.808, 2.768, 7.838], [6.917, 4.344, 0.757], [0.701, 9.497, 3.714], [5.418, 3.36, 9.153], [5.653, 7.451, 2.793], [2.412, 10.221, 8.922], [7.605, 8.977, 3.648], [1.917, 6.813, 0.046], [0.375, 6.89, 2.572], [4.029, 3.976, 6.248]], "Si": [[9.391, 6.147, 1.952], [2.548, 0.317, 7.304], [0.609, 2.336, 0.842], [8.192, 4.904, 4.419], [6.938, 6.025, 8.11], [2.604, 3.16, 6.143], [3.15, 3.908, 1.755], [9.195, 1.565, 8.685], [4.482, 5.551, 6.256], [8.001, 9.783, 4.963], [0.483, 6.76, 9.605], [7.218, 7.468, 3.173], [5.543, 4.607, 10.227], [1.509, 0.017, 2.593], [6.233, 2.067, 8.628], [4.412, 7.486, 3.818]]}}, "run_times": ["a learned potential's quench at 7 K/ps in LAMMPS, 4 melts to a run, 4 runs (401 atoms): 3,270 to 5,185 s each on 4 vCPUs (AMD EPYC, Intel Xeon).", "a learned potential's quench of 6 small cells in LAMMPS (78 atoms): 271 s on 4 vCPUs (AMD EPYC).", "r²SCAN relaxation, 6 runs (78 atoms): 25 to 45 s each on 16 vCPUs (AMD EPYC, Intel Xeon).", "r²SCAN single point, 6 runs (78 atoms): 5 to 14 s each on 16 vCPUs (AMD EPYC, Intel Xeon).", "HSE06 single point, 6 runs (78 atoms): 13 to 21 s each on 16 vCPUs (AMD EPYC, Intel Xeon)."]}